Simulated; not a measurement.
{"formula": "ZrSb(PO4)3", "space_group": "R3c", "property": "orbital make-up of the electronic states", "method": {"name": "r²SCAN, with Löwdin's projections of the states", "program": "our DFT code", "known_error": "In our tests on 61 crystals, our DFT code and VASP agreed within 0.05 eV on a centre and 1 point on a share nine times in ten, but another choice of orbitals often changes a share by 10 to 60% of itself, and typically moves a centre by 0.1 eV, or by 0.3 for an early metal's d and 0.7 for a metal's p."}, "notes": ["Our DFT code projects the states on free atoms' orbitals, made orthogonal by Löwdin's method, and our own script averages over energy, so counts and shares are approximate.", "A shell's centre is the mean energy of the middle 80% of its filled states, over all its element's atoms, and its marks are the means around their 10% and 90% points. Its count includes its share of the bonds, so a formally empty shell has one too.", "What a shell has below the lowest energy that is counted, as in the 2s bands of N, O and F, is left out, so its count can be short.", "Energies are from the valence-band top, and states are counted down to −12 eV, or −17 for Sb 5s. A shell may have gaps between its marks, so its centre is a mean and needn't be a level. Weight in a distant band can pull a mark far out, and the centre too.", "The shares of the highest filled and the lowest empty state are means over any states that are degenerate with them. Those within 0.3 eV can differ, since a flatter band nearby can outweigh that state.", "The rest of the states lies in shells that aren't named, such as most elements' outer s, or in no orbital, as between the atoms. Most metals' empty p shells aren't projected on, so their neighbours' counts and shares take in part of that weight.", "These states are calculated without spin–orbit coupling, which would split Sb 5p.", "The remaining notes are on the crystal's structure and ground state.", "The gap in r²SCAN is typically 20 to 30% too narrow, by our tests."], "structure": {"cell": {"a": 8.722, "c": 22.303}, "sites": [["Zr", "6a", 0, 0, 0.0009], ["Sb", "6a", 0, 0, 0.2173], ["P", "18b", 0.0627, 0.3733, 0.2795], ["O", "18b", 0.0122, 0.1914, 0.5583], ["O", "18b", 0.0592, 0.1956, 0.2725], ["O", "18b", 0.1318, 0.4555, 0.6232], ["O", "18b", 0.1815, 0.4547, 0.336]], "relaxed_in": "r²SCAN", "starting_structure": "a guess, made by putting other elements into another crystal's structure, and relaxing or resizing it with learned potentials"}, "values": {"filled_shells": {"Zr 4d": {"electrons_per_atom": 1.7, "centre_eV": -3.87, "lower_mark_eV": -7.1, "upper_mark_eV": -1.2}, "Sb 5s": {"electrons_per_atom": 0.6, "centre_eV": -10.37, "lower_mark_eV": -11.3, "upper_mark_eV": -5.5}, "Sb 5p": {"electrons_per_atom": 1.1, "centre_eV": -6.92, "lower_mark_eV": -9.0, "upper_mark_eV": -3.0}, "P 3p": {"electrons_per_atom": 1.0, "centre_eV": -5.15, "lower_mark_eV": -7.4, "upper_mark_eV": -2.4}, "O 2p": {"electrons_per_atom": 5.0, "centre_eV": -2.82, "lower_mark_eV": -6.9, "upper_mark_eV": -0.5}}, "shares_within_0.3_eV_of_the_valence_band_top_percent": {"O 2p": 98, "the rest": 1}, "shares_within_0.3_eV_of_the_conduction_band_bottom_percent": {"Sb 5s": 44, "O 2p": 19, "P 3p": 7, "Zr 4d": 1, "Sb 5p": 1, "the rest": 28}, "shares_of_the_highest_filled_state_percent": {"O 2p": 99, "the rest": 1}, "shares_of_the_lowest_empty_state_percent": {"Sb 5s": 45, "O 2p": 17, "P 3p": 7, "Zr 4d": 1, "the rest": 30}}, "ground_state": {"method": "r²SCAN", "program": "our DFT code", "energy_above_hull_meV_per_atom": 3, "magnetic_order": "none"}, "run_times": {"this_property": ["Our DFT code, r²SCAN single point with density of states (34 atoms, 4×4×4 k-mesh, 8×8×8 k-mesh for the density of states): 74 s on 16 vCPUs (AMD EPYC)."]}}